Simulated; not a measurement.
{"formula": "Sc3Ru2Ge3", "space_group": "Cmcm", "property": "Bader charges", "method": {"name": "r²SCAN, with Bader's analysis of the density", "program": "our DFT code", "known_error": "In our tests on over 100 crystals, our DFT code's and VASP's mean charges of an element differed by 0.01 e in the median, and by about 0.3 e at most, in perchlorates, where our DFT code's match a calculation with all the electrons."}, "notes": ["Sites are numbered by element in the order of the structure's list, and are given only where an element's atoms differ by 0.05 e or more.", "A Bader charge is not an oxidation state: in a salt it's usually smaller, and in an alloy it also counts how the atoms share the space.", "Our own script averages the atoms' charges, and gives any maximum of the density on a bond between two like atoms of a non-metal or metalloid to those atoms.", "Electrons between the atoms, as in an electride, count as an atom's unless the density has a maximum there."], "structure": {"cell": {"a": 4.128, "b": 10.341, "c": 13.252}, "sites": [["Sc", "4c", 0, 0.1527, 0.25], ["Sc", "8f", 0, 0.422, 0.113], ["Ru", "8f", 0, 0.2856, 0.5838], ["Ge", "4c", 0, 0.8429, 0.25], ["Ge", "8f", 0, 0.1109, 0.0429]], "relaxed_in": "r²SCAN", "starting_structure": "a guess, made by putting other elements into another crystal's structure, and relaxing or resizing it with learned potentials"}, "values": {"mean_charges_e": {"Sc": 1.57, "Ru": -1.09, "Ge": -0.85}, "charges_of_unlike_sites_e": {"Ge1": -1.47, "Ge2": -0.53}, "mean_basin_volumes_Å3": {"Sc": 11.7, "Ru": 21.6, "Ge": 21.0}}, "ground_state": {"method": "r²SCAN", "program": "our DFT code", "energy_above_hull_meV_per_atom": 48, "magnetic_order": "none"}, "run_times": {"this_property": ["Our DFT code, r²SCAN single point with Bader charges (16 atoms, 324 k-points): 36 s on 16 vCPUs (Intel Xeon)."]}}